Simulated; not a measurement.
{"formula": "Ti5Si2Te2", "space_group": "Cmce", "property": "plasma frequency and Fermi velocity", "method": {"name": "r²SCAN", "program": "The DFT code and BoltzTraP2 26.3.1", "known_error": "In our tests on 28 metals, its plasma frequencies missed the measured ones by 13% in the median and were mostly too high, most of all in the magnets Fe and FeSn, at 1.7 and 2.6 times the measured."}, "notes": ["BoltzTraP2 interpolated the bands from 5628 irreducible k-points. The sums over the Fermi surface are at 300 K, without spin–orbit coupling. The plasma frequency is Drude's, unscreened. All electrons are taken to have one mean free path λ, which isn't calculated. Correlations that make electrons heavier are left out."], "values": {"plasma_frequency_eV": 1.27, "rms_fermi_velocity_1e5_m_per_s": 1.67, "resistivity_times_mean_free_path_1e-16_ohm_m2": 56.7, "lowest_plasma_frequency_eV": 1.13, "highest_plasma_frequency_eV": 1.43, "resistivity_times_mean_free_path_along_best_axis_1e-16_ohm_m2": 47.6, "resistivity_times_mean_free_path_along_worst_axis_1e-16_ohm_m2": 69.7}, "structure": {"cell": {"a": 13.863, "b": 6.769, "c": 6.769}, "sites": [["Ti", "4a", 0, 0, 0], ["Ti", "16g", 0.1177, 0.1658, 0.3302], ["Si", "8f", 0, 0.1273, 0.6251], ["Te", "8d", 0.2058, 0, 0]], "relaxed_in": "r²SCAN", "starting_structure": "a guess, made by putting other elements into another crystal's structure, and relaxing or resizing it with learned potentials"}, "ground_state": {"method": "r²SCAN", "program": "dft", "energy_above_hull_meV_per_atom": 37, "magnetic_order": "none"}, "notes_on_the_results": {"notes": ["The plasma frequency is 1.43 eV along c, 1.22 along b and 1.13 along a, with a root mean square of 1.27. On their own k-mesh, these sums have 0.39 states per eV and atom at the Fermi level.", "The resistivity times λ is 47.6 × 10⁻¹⁶ Ω m² along c, 57.0 along b and 69.7 along a, with a harmonic mean of 56.7."]}, "run_times": {"this_property": ["r²SCAN single point with band energies, 16 runs (18 atoms, 144 k-points): from 17 s (bands at 60 k-points) to 1.7 min (bands at 1,126 k-points) on 16 vCPUs (AMD EPYC), summing to 15 min.", "BoltzTraP2, band interpolation and Boltzmann transport, 5 runs (18 atoms, 12 bands): from 4 s (320 irreducible k-points) to 39 s (2,100 irreducible k-points) on 4 vCPUs (AMD EPYC), summing to 60 s.", "BoltzTraP2, band interpolation and Boltzmann transport (18 atoms, 12 bands, 5,628 irreducible k-points): 1.9 min on 32 vCPUs (AMD EPYC).", "Together these used 4.9 vCPU-hours."]}}